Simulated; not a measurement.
{"film": "amorphous In–Ga oxide (In:Ga = 3:1)", "defect": "one F in place of an O", "series": "F atoms in place of O in amorphous In–Ga oxide (In:Ga = 3:1), from site to site", "method": "Plane-wave PAW DFT in our DFT code, at the one k-point (¼, ¼, ¼) and at the film's own fixed lattice. r²SCAN found the structures, with the middle of a smooth cutoff at 330 eV in the searches and then at 540 eV. HSE06, DD-PBE0 and HISS are single points at those structures, at 510 eV. DD-PBE0 has 1/ε∞ = 0.255 of exact exchange, by the film's calculated ε∞, and HISS is a double range-separated hybrid. An even number of electrons was relaxed without spin, and then tested for a lower magnetic state in r²SCAN, but not in the hybrids. \"HSE06, relaxed\" is no single point, but has each structure converged again in HSE06. At each charge DFT relaxed starting structures about the site. Where a first round of those gave a form of the wanted sort, with an even number of electrons, a learned potential proposed more. The lowest form of that sort was taken, which needn't be the lowest in the cell. Where hops were searched, it then settled, step by step, into any lower minimum that it reaches with its charge kept, either over less than 0.2 eV or, if that minimum is no hop away, by a way no higher than its lowest hop. The film wasn't annealed about it. At +1 it's the ion F⁻ at the chosen O's site, or within 2.5 Å of it. At −1, r²SCAN searched for a form that traps two further electrons on metals, of which one lies within 4.2 Å of that site or of the ion. Where there is none, or the level (+1/−1) lies over the conduction edge, it's a shallow donor as far as this search shows, and any such trap is at most metastable. Its starts had the ion at or beside its site, so that form and level are for an ion that has had no time to diffuse away. Parting into a neutral vacancy and a distant ion is often lower, and is estimated apart, where both were calculated. That adds the vacancy's formation energy to that of the added ion that is its cell's lowest in r²SCAN, with no interaction or barrier. Charge 0 wasn't searched, since all three traps of one electron that we tested gave it to the band in a larger cell. A hop moves the defect by over 1.5 Å, or changes which anions are bonded to each other. It keeps its charge all the way, and in r²SCAN has a barrier back of at least 0.15 eV. Ways on which the charge leaves for a band weren't aimed at, and don't count. A move of under 2.5 Å counts only if the ion both loses a metal and gains one. Changing places with an O was hardly searched. A hop may only cross the void that it's in, and leaving that can take several times as much, so the lowest doesn't show how mobile it is. Its hops were aimed at places between the film's atoms. Most leave its own site vacant, though an O may move in. Those by way of a second vacancy, which may be far lower, weren't searched. A hop's barrier is r²SCAN's highest saddle over the start, with no zero-point energy or correction for images. Where it has several, those within 0.1 eV of that one were tested too, and some lower ones, as where its prefactor is large. Its rate adds the waiting time over any of them that lengthens the wait by a quarter or more in some method. An untested one may still be the slowest. A rate is along that one way, and counts no time in any minimum but the start. A hop's end may fall further. A single hop may be undone, so these aren't the activation energies of diffusion. Climbing-image nudged elastic bands (NEBs) ran towards the likeliest neighbouring minima. A saddle was sought at each hump, and any that converged was relaxed down both sides, until saddles, or NEBs with no hump, joined the two ends, or a few rounds had run. The lowest hops found are given, with each sort of end in turn. Rates are from harmonic transition-state theory with quantum modes and no thermal expansion, times Skodje and Truhlar's tunnelling factor for a parabolic barrier. A prefactor is one saddle's rate divided by exp(−barrier/kT), so it includes the zero-point energy, which the barrier leaves out. Every method's rate has r²SCAN's prefactor, in which any other mode within 15 cm⁻¹ of zero counts as 15. The modes are the whole cell's, at the lower cutoff. Structures and charges are r²SCAN's. A way that was still unjoined after a few rounds of NEBs was dropped, unless those put it under every joined hop, in which case more were run. In, Ga and Zn count as bonded to O, F or N within 2.65, 2.35 and 2.5 Å, and to Cl within 0.35 more. Two anions are bonded within 2.1 Å, or 2.3 with Cl. A metal's count of O leaves out an added O₂. Its bond to O is broken or made if it passes that length by 0.15 Å on both sides.", "film's_making": "The film is modelled by 8 cubic, periodic and stoichiometric cells of 180 atoms, with no surface and no hydrogen of their own. A learned potential cooled each from a melt, at 10 K/ps from 1,900 to 700 K, at no pressure. r²SCAN relaxed the cells to zero pressure, though a cube keeps a shear stress of about 1 GPa, and aged them: it put a vacancy (neutral, and +2) or a proton at each O, or a hydride beside each metal atom, relaxed, undid that and relaxed again, and kept any form that was over 0.04 eV lower with no O–O or metal–metal bond. A wider search can still find lower ones. A sputtered or ALD film isn't made so, and its structure may differ.", "known_errors": "At 14 sites of seven such defects in two compositions, r²SCAN's search was repeated with about twice the starts and paths. Two, of F and Cl in an O's place, found lower starts and hadn't ended. Of the others' 14 lowest barriers, eight stayed within 0.05 eV, and six fell, by 3 to 23%, so a lower hop is often missed. Converged again in cells four times as large, in r²SCAN at the lower cutoff, 13 barriers moved by 0.06 eV (root mean square; 4% of their mean), and one of them by about 20%. Another, which moves 26 atoms, didn't converge there. At the same structures, 94 r²SCAN barriers, none of them O₂'s, differed in VASP by 0.05 eV (root mean square; 4% of their mean), and the oxide ion's by 9%. Against the RPA at the same structures, 131 barriers of F, Cl, N₂ and the oxide ion differed by 8% in r²SCAN, 4% in HSE06, 5% in DD-PBE0 and 14% in HISS (root mean squares, over their mean of 1.3 eV). These defects' prefactors weren't tested, and nor was the harmonic approximation.", "lab_check": "We know of no measured barrier or rate that is surely this defect's, so these values are unchecked.", "cell": {"atoms": "In54 Ga18 O108", "side_Å": 13.36, "film's_density_g/cm³": 6.51}, "site": "cell 2, site 144 (In3Ga), an O that was chosen at random, apart from its cell's others", "charges": [{"charge": "+1", "start": {"it_is": "a fluoride ion", "its_anions": [{"atom": "F", "its_metals_(and_how_many_O_each_has)": "In at 2.20 Å (4 O), In at 2.23 Å (5 O), In at 2.34 Å (5 O)", "Bader_charge_e": -0.8}]}, "search": "18 relaxations at neighbouring places, 16 NEBs and 12 saddles, some of which may be the same", "hops": [{"hop": "F moves to another place", "its_move_Å": 2.24, "its_metals": {"kept": "In", "lost": "In2", "gained": "In"}, "from_its_site_at_the_start_and_the_end_Å": [0.2, 2.1], "an_O_ends_within_1_Å_of_where_it_was": true, "saddles_on_the_way": 2, "film's_change": {"furthest_move": "F by 2.24 Å", "move_over_0.5_Å": "1 F, 6 O and 2 In", "bonds_broken": "6 In–O and 2 Ga–O", "bonds_made": "4 In–O"}, "saddle": {"its_unstable_mode_moves_most": "O", "its_anions": [{"atom": "F", "its_metals_(and_how_many_O_each_has)": "In at 2.15 Å (5 O), In at 2.36 Å (5 O)", "Bader_charge_e": -0.82}], "moving_O's_metals": "In at 2.03 Å (4 O), In at 2.13 Å (5 O), In at 2.36 Å (6 O)", "atoms_within_3.5_Å_of_the_moving_O_xyz": "O 0.00 0.00 0.00; In 1.99 -0.21 -0.39; In -1.29 -0.64 -1.57; In -0.73 -1.26 1.85; O -2.38 -0.59 0.71; F -0.09 0.91 -2.44; In -0.52 2.71 -0.12; O 0.74 -0.09 2.68; O 2.07 -1.20 -2.17; O 0.47 -2.96 1.37; O 0.62 2.84 1.61; Ga 0.22 1.66 2.99", "imaginary_wavenumber_cm⁻¹": 98}, "end": {"it_is": "a fluoride ion", "its_anions": [{"atom": "F", "its_metals_(and_how_many_O_each_has)": "In at 2.19 Å (5 O), In at 2.32 Å (5 O)", "Bader_charge_e": -0.82}]}, "end_over_the_start_eV": {"r²SCAN": 2.14, "HSE06": 2.02, "DD-PBE0": 2.02, "HISS": 1.95, "HSE06, relaxed": 2.0}, "barrier_eV": {"r²SCAN": 2.32, "HSE06": 2.22, "DD-PBE0": 2.23, "HISS": 2.2, "HSE06, relaxed": 2.22}, "barrier's_range_across_methods": {"eV": 0.11, "percent_of_their_mean": 5}, "zero-point_change_eV": 0.02, "rates": {"100 °C": {"prefactor_THz": 78.0, "log10_of_the_rate_per_second": {"r²SCAN": -17.4, "HSE06": -16.1, "DD-PBE0": -16.2, "HISS": -15.9, "HSE06, relaxed": -16.1}, "range_in_decades": 1.5}, "250 °C": {"prefactor_THz": 99.0, "log10_of_the_rate_per_second": {"r²SCAN": -8.3, "HSE06": -7.4, "DD-PBE0": -7.5, "HISS": -7.2, "HSE06, relaxed": -7.4}, "range_in_decades": 1.1}, "400 °C": {"prefactor_THz": 110.0, "log10_of_the_rate_per_second": {"r²SCAN": -3.3, "HSE06": -2.6, "DD-PBE0": -2.6, "HISS": -2.4, "HSE06, relaxed": -2.6}, "range_in_decades": 0.8}}}], "barriers_of_the_other_hops_that_were_found,_in_r²SCAN_at_the_lower_cutoff_eV": [2.69, 2.77], "notes": ["r²SCAN's search also met a minimum 0.24 eV under the start, with the defect 3.2 Å away and 5 of the atoms moved by over 0.5 Å."]}], "note_on_the_runs": "A run of rough relaxations has up to four, with the time of all and the steps of the longest.", "run_times": ["rough r²SCAN relaxations of a search, in our DFT code, 5 runs (180 atoms): 559 to 914 s each on 4 vCPUs (AMD EPYC).", "rough r²SCAN bands, with their saddles and descents, in our DFT code, 16 runs (180 atoms): 257 to 7,500 s each on 4 vCPUs (AMD EPYC, Intel Xeon).", "r²SCAN saddle search and single point, in our DFT code (180 atoms): 235 s on 8 vCPUs (AMD EPYC).", "single points in HSE06, DD-PBE0, HISS, with the search for lower states, in our DFT code, 2 runs (180 atoms): 44 to 52 s each on one H100.", "HSE06 saddle search and single point, in our DFT code (180 atoms): 41 s on one H100.", "r²SCAN relaxation and single point, in our DFT code (180 atoms): 213 s on 8 vCPUs (AMD EPYC).", "HSE06 relaxation and single point, in our DFT code (180 atoms): 35 s on one H100.", "the whole cell's rough r²SCAN force constants, by finite differences, in our DFT code, 2 runs (180 atoms): 267 to 279 s each on one H100."]}